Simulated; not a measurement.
{"formula": "Ca3LaRhO6", "space_group": "R-3c", "property": "lattice thermal conductivity", "of": {"temperature_K": 300}, "method": {"name": "the phonons' Boltzmann equation with three-phonon, four-phonon and isotope scattering, and wave-like tunnelling between branches, on forces from r²SCAN", "program": "The DFT code, phono3py 4.13 and FourPhonon 1.3, with our own scripts for the force constants", "known_error": "In our test of r²SCAN near 300 K on 44 crystals that are bonded in three dimensions, it lay typically 13% above single crystals' measured values and 50% above polycrystals', and one in ten was off by a factor of 2."}, "notes": ["The crystal is taken as perfectly ordered, and any mixing of its elements on one kind of site, as in a solid solution, would usually lower the conductivity, and greatly if their masses differ widely.", "The conductivity is a mean over directions, for the perfect lattice as it is at 0 K, whether or not that survives to this temperature.", "The force constants were fitted to the forces in 64 randomly displaced supercells, with Born charges found by perturbation theory with r²SCAN.", "The strongest bonds set the cubic forces' share, which says little of a loosely held atom.", "The carriers' medians are weighted by the heat that each mode carries, and that of the free path needn't be the product of the other two. These medians follow whichever modes still carry the heat, so more scattering can raise them.", "Branches are counted from the lowest at each wavevector.", "The phonons' mesh has 375 wavevectors, and a listed mode's share of the heat is that of all its equivalent wavevectors together. The modes nearest Γ also stand for the longer waves that the mesh misses, so their shares, and those of the lowest frequencies, depend on the mesh.", "Tunnelling between branches is in the conductivity, and is left out of the shares of the heat and of the medians.", "Wavevectors q are in the reciprocal axes of the conventional cell.", "The remaining notes are on the crystal's structure and ground state.", "In our tests on compounds of Rh, Ir, Pd, Pt or Au with oxygen or a halogen, the gap in r²SCAN was typically 30 to 50% narrower than HSE06's, which may itself be too wide."], "structure": {"cell": {"a": 9.388, "c": 11.453}, "sites": [["Ca", "18e", 0.3717, 0, 0.25], ["La", "6a", 0, 0, 0.25], ["Rh", "6b", 0, 0, 0], ["O", "36f", 0.0356, 0.1974, 0.3973]], "relaxed_in": "r²SCAN", "starting_structure": "a guess, made by putting other elements into a known structure and scaling its cell"}, "values": {"conductivity_W_per_m_K": 2.1, "conductivity_by_axis_W_per_m_K": {"a": 1.7, "b": 1.7, "c": 2.8}, "isotopically_pure_conductivity_W_per_m_K": 2.1, "conductivity_in_100_nm_grains_W_per_m_K": 1.9, "conductivity_by_axis_within_one_100_nm_grain_W_per_m_K": {"a": 1.6, "b": 1.6, "c": 2.5}, "frequency_below_which_heat_is_carried_in_100_nm_grains_cm-1": {"50%": 80, "90%": 307}, "percent_of_heat_by_the_lowest_three_branches_in_100_nm_grains": 43, "lattice_thermal_diffusivity_mm2_per_s": 0.79, "isochoric_heat_capacity_MJ_per_m3_K": 2.61, "heat_carriers": {"median_free_path_nm": 4.8, "median_speed_km_per_s": 2.2, "median_lifetime_ps": 2.2, "percent_of_heat_capacity_that_carries_half_the_heat": 2.1}, "frequency_below_which_heat_is_carried_cm-1": {"50%": 74, "90%": 288}, "percent_of_heat_by_frequency_cm-1": {"0 to 50": 29, "50 to 100": 35, "100 to 150": 11, "150 to 200": 7, "200 to 250": 4, "250 to 300": 3, "300 to 350": 2, "350 to 400": 2, "400 to 450": 1, "over 450": 5}, "percent_of_heat_by_branch": {"1": 17, "2": 14, "3": 15, "4": 4, "5": 16, "6": 1, "7 to 66": 33}, "modes_that_carry_the_most_heat": [{"branch": 3, "at": "q = (0, 0, 1/5)", "equivalent_wavevectors": 2, "frequency_cm-1": 41, "speed_km_per_s": 6.9, "lifetime_ps": 14, "percent_of_heat": 4.6}, {"branch": 3, "at": "q = (1/5, 0, 0)", "equivalent_wavevectors": 6, "frequency_cm-1": 42, "speed_km_per_s": 4.4, "lifetime_ps": 4.9, "percent_of_heat": 2.9}, {"branch": 5, "at": "q = (1/5, 0, 1/5)", "equivalent_wavevectors": 6, "frequency_cm-1": 67, "speed_km_per_s": 5.0, "lifetime_ps": 4.5, "percent_of_heat": 2.9}, {"branch": 1, "at": "q = (1/5, 0, 0)", "equivalent_wavevectors": 6, "frequency_cm-1": 19, "speed_km_per_s": 2.6, "lifetime_ps": 13, "percent_of_heat": 2.8}, {"branch": 2, "at": "q = (1/5, 0, 1/5)", "equivalent_wavevectors": 6, "frequency_cm-1": 30, "speed_km_per_s": 3.1, "lifetime_ps": 10.0, "percent_of_heat": 2.4}, {"branch": 2, "at": "q = (0, 1/5, 1/5)", "equivalent_wavevectors": 6, "frequency_cm-1": 31, "speed_km_per_s": 3.1, "lifetime_ps": 8.7, "percent_of_heat": 2.1}, {"branch": 2, "at": "q = (1/5, 0, 0)", "equivalent_wavevectors": 6, "frequency_cm-1": 24, "speed_km_per_s": 3.0, "lifetime_ps": 6.5, "percent_of_heat": 1.9}, {"branch": 5, "at": "q = (1/5, 1/5, 1/5)", "equivalent_wavevectors": 12, "frequency_cm-1": 82, "speed_km_per_s": 4.2, "lifetime_ps": 2.6, "percent_of_heat": 1.8}], "heat_capacity_weighted_anharmonic_linewidth_percent_of_frequency": 3.9, "cubic_forces_at_classical_thermal_displacements_percent_of_harmonic": 15, "four_phonon_percent_of_heat_carrying_phonons_scattering": 13, "tunnelling_percent_of_conductivity": 30}, "ground_state": {"method": "r²SCAN", "program": "dft", "energy_above_hull_meV_per_atom": 104, "magnetic_order": "none"}, "notes_on_the_results": {"notes": ["The conductivity would be 11% higher without four-phonon scattering, and unchanged in the relaxation-time approximation.", "Our own correction for the longest sound waves, which phono3py's mesh samples poorly, gives 7% of the conductivity.", "The grains' walls are taken to scatter every phonon. The conductivity in grains includes 0.62 W/(m K) of tunnelling, which was calculated again with the walls' scattering added to the modes' widths. The values by axis within one grain include tunnelling.", "Tunnelling isn't calculated again for the mean values without four-phonon scattering and with one isotope of each element, but is held at 0.62 W/(m K).", "By the fitted force constants, the lowest optical mode at Γ is 50 cm⁻¹, moving the atoms mostly perpendicular to c, with 74% of its kinetic energy on La, 14% on O and 12% on Ca; and the lowest mode of the waves that double the cell, at q = (1/2, 0, 1/2), is 44 cm⁻¹, moving the atoms mostly perpendicular to c, with 54% of its kinetic energy on La, 22% on Ca and 16% on O. A mode can be low because its atoms are heavy, so these shares needn't show which atom is held most loosely.", "A separate calculation of its harmonic spectrum, by frozen waves, found no imaginary mode at its own wavevectors."]}, "run_times": {"this_property": ["Drawing of randomly displaced supercells: 2 s on 4 vCPUs (AMD EPYC).", "r²SCAN single point, 62 runs: from 8 s (88 atoms, 4 k-points) to 32 s (110 atoms, 2×2×2 k-mesh) on 16 vCPUs, summing to 18 min.", "r²SCAN single point, 6 runs (66 atoms, 4 k-points): 17 to 25 s each on 4 vCPUs (AMD EPYC), summing to 1.9 min.", "r²SCAN DFPT permittivity and Born charges with their ground state (22 atoms, 54 k-points, further k-points of its own for the field's response): 19 s on 16 vCPUs (AMD EPYC).", "phono3py and FourPhonon, phonon Boltzmann transport with three-phonon scattering and randomly sampled four-phonon processes, after a fit of force constants to given forces (22 atoms, 375 three-phonon q-points): 5.4 min on 16 vCPUs (Intel Xeon).", "Together these used 6.3 vCPU-hours."]}}